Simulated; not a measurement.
{"material": "I4/mcm Nb₅Ge₃(211) on Fm-3m CaF₂(111)", "family": "metals on semiconductors and insulators", "design": {"substrate": "CaF2", "film": "Nb5Ge3", "fit": 1}, "method": "One abrupt interface between two stoichiometric slabs in vacuum, at 0 K, with the film strained to the substrate. Indices are on the axes of each space group's standard setting. Each crystal was relaxed beforehand in r²SCAN+rVV10 in VASP. The learned potential PET-MAD ranked its faces and endings, and with D3 chose the arrangement, and but for magnetic metals and some other magnets set the film's thinning and inner displacements and each slab's far face, which DFT holds as they are. r²SCAN+rVV10 in our DFT code (PAW, 480 eV, dipole correction) relaxed up to 6 Å on each side of the interface, and the same atoms of each slab alone, for up to three pairs of endings. The values are those of the pair with the highest work of separation less the cost of its two cuts, which is the potential's less what the bare slabs gain in DFT. Band edges are those of the unstrained bulk crystals in HSE06, plus any spin–orbit shift from r²SCAN in VASP, lined up by the atoms' potentials in each slab's middle, and followed to the interface along any field there.", "check_against_measurements": {"summary": "The barriers were compared with published measurements on 249 pairs, whatever face was measured and with a pair's two barriers related by its measured gap, and were 0.45 eV off for electrons and 0.53 for holes (root mean square), with the largest misses on wide gaps. Their differences between two substrates under one metal beat predicting none, though for electrons only narrowly without the gaps of over 5 eV, but those between two metals on one substrate didn't: they were 0.44 eV off against 0.38, though 70% of those measured at 0.2 eV or more had the right sign. The works were compared with those of 62 pairs, mostly from liquid drops on ceramics or glass and then raised by 28% (the median by which the solid metals' calculated surface energies exceed their liquids' measured surface tensions), and were 0.76 J/m² too high on average, most of all on nitrides, SiC and diamond, and their differences were worse than predicting none (1.04 against 0.54 J/m²). The dipole is unchecked. Where two metals' barriers were calculated to differ by 0.65 eV or more, the measured difference was typically a third of that, so a ranking of metals is the calculation's, and may not hold in real contacts. The 25 electron barriers that were calculated at 0.6 eV or less, with 1.5 eV or more for holes, were 0.5 eV too low on average. About a fifth of the library was added after this comparison: most of its magnets, ordered alloys and semimetals, every crystal of over 24 atoms, and those with Pr, Nd or a noble gas. Eleven electron barriers with those metals, seven of them Cr's, were then 0.77 eV off, or 0.43 without Cr on BN, which was 2.2 eV too low. Three more were stopped unfinished.", "properties": {"electron barrier": {"bar": "missed, with an error in a change of substrate of 0.63 eV, against a bar of 0.40 and 1.31 for predicting no change", "least_change_taken_as_resolved": "0.65 eV"}, "hole barrier": {"bar": "missed, with an error in a change of substrate of 0.80 eV, against a bar of 0.40 and 1.71 for predicting no change", "least_change_taken_as_resolved": "0.8 eV"}}, "failed": {"a barrier's change between two metals on one substrate": "an error of 0.44 eV, against a bar of 0.40 and 0.38 for predicting no change", "work of separation": "an error in a change of 1.04 J/m², against a bar of 0.45 and 0.54 for predicting no change"}}, "known_limit": "Against measurements of liquid metals on crystals with a gap, this method's works of separation did worse than predicting no change. They are those of ideal, clean faces, and can be many times the measured ones, above all on diamond, SiC and nitrides. Our DFT code often warns that a k-mesh, which is shifted off Γ, lacks the crystal's symmetry. For 107 bulk crystals with that warning, the HSE06 gaps were within 0.1 eV of VASP's. Its effect on the slabs is untested.", "warnings": ["Nothing tests how far the two crystals would react in time, or whether this interface could be grown. Other faces, endings or oxygen contents can give very different values."], "caution": "Some of these results are doubtful; see the notes after them.", "substrate": {"formula": "CaF2", "space_group": "Fm-3m", "lattice_lengths_A": [5.427, 5.427, 5.427], "face": "(111)", "cells_in_the_ending": 1, "outer_planes_before_relaxing": "F, Ca at 0.8 Å, F at 1.6 Å", "on_the_relaxed_bare_face": "each element's outermost atom lies at a depth of 0.0 Å for F and 0.8 Å for Ca", "hse06_gap_eV": 9.49, "r2scan_rvv10_gap_without_spin_orbit_coupling_eV": 7.94, "spin_orbit_coupling_included": false, "bare_ionisation_energy_eV": 9.65, "bare_electron_affinity_eV": 0.16}, "film": {"formula": "Nb5Ge3", "space_group": "I4/mcm", "lattice_lengths_A": [10.162, 10.162, 5.123], "face": "(211)", "cells_in_the_ending": 1, "outer_planes_before_relaxing": "NbGe₂, Nb₃ at 0.8 Å, Nb₃ at 1.5 Å, NbGe₂ at 2.1 Å", "on_the_relaxed_bare_face": "each element's outermost atom lies at a depth of 0.0 Å for Ge and 0.2 Å for Nb", "note": "The lattice lengths are the unstrained crystal's, and the bare levels the strained film's.", "bare_work_function_eV": 4.35}, "fit": "1 cell of Nb₅Ge₃(211) on 6 of CaF₂(111), with [1-1-1] along [10-1], in 76.5 Å² and 172 atoms; the film is strained by +2.9% and −4.4% in the plane and +1.2% along its normal", "values": {"electron_barrier_eV": 3.07, "hole_barrier_eV": 6.42, "work_of_separation_J_per_m2": 0.83, "shortest_distance_across_A": 2.11, "interface_dipole_eV": 1.12}, "standard_errors": {}, "definitions": {"electron_barrier_eV": "The substrate's conduction edge less the Fermi level.", "hole_barrier_eV": "The Fermi level less the substrate's valence edge.", "work_of_separation_J_per_m2": "The energy to part the interface into two relaxed slabs, with the film still strained.", "shortest_distance_across_A": "The shortest distance between an atom of the substrate and one of the film.", "interface_dipole_eV": "How far joining raises the film's levels against the substrate's, from where a common vacuum level puts them."}, "search": ["the learned potential PET-MAD, with D3's dispersion, relaxed 48 placings of 3 pairs of endings, and has a work of separation of 1.09 J/m² for this one", "CaF₂ ends, before relaxing and in one cell of its face, in F, Ca at 0.8 Å, F at 1.6 Å", "Nb₅Ge₃ ends, before relaxing and in one cell of its face, in NbGe₂, Nb₃ at 0.8 Å, Nb₃ at 1.5 Å, NbGe₂ at 2.1 Å"], "other_endings": ["in the same DFT with Nb₅Ge₃ ending in NbGe, NbGe₂ at 0.7 Å, Nb₃ at 1.3 Å, Nb₃ at 2.1 Å (the cut goes through a plane of Nb₂Ge₂, and leaves it partly filled, with NbGe), which ranks 0.11 J/m² behind: electron barrier 3.21 eV, hole barrier 6.28 eV, dipole +0.95 eV and work of separation 0.64 J/m², with a bare work function of 4.32 eV for Nb₅Ge₃ and Nb–F nearest across (its joined cell's furthest atom, of F, moved 1.10 Å)", "in the same DFT with Nb₅Ge₃ ending in Nb₂Ge₂, NbGe₂ at 0.8 Å, Nb₃ at 1.4 Å, Nb₃ at 2.1 Å, which ranks 0.13 J/m² behind: electron barrier 2.90 eV, hole barrier 6.59 eV, dipole +1.16 eV and work of separation 0.71 J/m², with a bare work function of 4.22 eV for Nb₅Ge₃ and Nb–F nearest across (its joined cell's furthest atom, of F, moved 1.28 Å; less sure, for a rearranged joined cell)"], "bonding": "shortest distance across 2.11 Å (Nb–F, the film's atom first); contacts within 1.17 times their covalent radii and 0.7 Å of both atoms' shortest: Nb–F 5.2 per nm² at 2.11–2.33 Å, Ge–Ca 2.6 per nm² at 3.08–3.20 Å", "structure": {"cell_A": [[-7.675, 0.0, 0.0], [1.919, -9.97, 0.0], [0.0, 0.0, 46.08]], "symbols": "F Ca F F Ca F F Ca F F Ca F F Ca F F Ca F F Ca F F Ca F F Ca F F Ca F F Ca F F Ca F F Ca F F Ca F F Ca F F Ca F F Ca F F Ca F F Ca F F Ca F F Ca F F Ca F F Ca F F Ca F F Ca F F Ca F F Ca F F Ca F F Ca F F Ca F F Ca F F Ca F F Ca F F Ca F F Ca F F Ca F Nb Ge Ge Nb Ge Nb Ge Nb Nb Nb Nb Nb Nb Nb Ge Ge Nb Ge Ge Nb Ge Nb Ge Nb Nb Nb Nb Nb Nb Nb Ge Ge Nb Ge Ge Nb Ge Nb Ge Nb Nb Nb Nb Nb Nb Nb Ge Ge Nb Ge Ge Nb Ge Nb Ge Nb Nb Nb Nb Nb Nb Nb Ge Ge", "substrate_atoms": 108, "positions_from_the_learned_potential_A": [[-3.83, -6.64, 6.97], [-1.92, -5.54, 7.78], [-3.83, -4.43, 8.57], [-1.92, -5.54, 10.11], [-3.84, -4.43, 10.89], [-3.84, -6.65, 11.68], [-3.84, -4.43, 13.25], [-3.84, -6.65, 14.04], [-1.92, -5.54, 14.82], [-3.84, -6.65, 16.39], [-1.92, -5.54, 17.17], [-3.84, -4.43, 17.95], [-1.95, -5.53, 19.56], [-3.86, -4.43, 20.28], [-3.85, -6.61, 21.18], [-3.86, -4.37, 22.87], [-3.9, -6.69, 23.44], [-1.96, -5.29, 24.67], [-5.75, -3.32, 6.97], [-3.84, -2.22, 7.78], [-5.75, -1.11, 8.57], [-3.84, -2.22, 10.11], [-5.76, -1.11, 10.89], [-5.76, -3.32, 11.68], [-5.76, -1.11, 13.25], [-5.76, -3.32, 14.04], [-3.84, -2.22, 14.82], [-5.76, -3.32, 16.39], [-3.84, -2.22, 17.17], [-5.76, -1.11, 17.95], [-3.83, -2.22, 19.59], [-5.73, -1.12, 20.27], [-5.8, -3.4, 21.16], [-5.49, -1.35, 22.81], [-5.89, -3.45, 23.46], [-2.97, -1.56, 24.77], [0.0, -6.64, 6.97], [-5.75, -5.54, 7.78], [0.0, -4.43, 8.57], [-5.76, -5.54, 10.11], [-0.0, -4.43, 10.89], [0.0, -6.65, 11.68], [0.0, -4.43, 13.25], [0.0, -6.65, 14.04], [-5.76, -5.54, 14.82], [0.0, -6.65, 16.39], [-5.76, -5.54, 17.17], [0.0, -4.43, 17.95], [-5.75, -5.55, 19.55], [-0.02, -4.45, 20.25], [-0.02, -6.62, 21.12], [-0.09, -4.5, 22.76], [-0.02, -6.63, 23.46], [-5.83, -5.77, 24.44], [-1.91, -3.32, 6.97], [0.0, -2.22, 7.78], [-1.91, -1.11, 8.57], [0.0, -2.22, 10.11], [-1.92, -1.11, 10.89], [-1.92, -3.32, 11.68], [-1.92, -1.11, 13.25], [-1.92, -3.32, 14.04], [0.0, -2.22, 14.82], [-1.92, -3.32, 16.39], [0.0, -2.22, 17.17], [-1.92, -1.11, 17.95], [0.01, -2.23, 19.57], [-1.9, -1.1, 20.25], [-1.94, -3.34, 21.16], [-1.9, -1.04, 22.56], [-1.91, -3.21, 23.43], [-0.0, -2.23, 24.18], [-1.91, -9.97, 6.97], [0.0, -8.86, 7.78], [-1.91, -7.75, 8.57], [0.0, -8.86, 10.11], [-1.92, -7.75, 10.89], [-3.84, -0.0, 11.68], [-1.92, -7.75, 13.25], [-3.84, 0.0, 14.04], [0.0, -8.86, 14.82], [-3.84, 0.0, 16.39], [0.0, -8.86, 17.17], [-1.92, -7.75, 17.95], [0.02, -8.86, 19.58], [-1.93, -7.73, 20.26], [-1.94, -9.91, 21.11], [-1.88, -7.59, 22.76], [-1.88, -9.9, 23.36], [-0.01, -8.85, 24.26], [-5.75, -9.97, 6.97], [-3.84, -8.86, 7.78], [-5.75, -7.75, 8.57], [-3.84, -8.86, 10.11], [-5.76, -7.75, 10.89], [0.0, -0.0, 11.68], [-5.76, -7.75, 13.25], [0.0, 0.0, 14.04], [-3.84, -8.86, 14.82], [0.0, 0.0, 16.39], [-3.84, -8.86, 17.17], [-5.76, -7.75, 17.95], [-3.84, -8.84, 19.56], [-5.76, -7.76, 20.28], [-7.57, -0.04, 21.15], [-5.87, -7.73, 22.66], [-7.61, -0.08, 23.42], [-3.81, -8.91, 23.65], [-6.44, -4.13, 38.92], [-4.02, -3.22, 39.11], [-2.82, -9.33, 39.07], [-0.55, -7.96, 38.79], [-5.77, -6.66, 38.5], [-3.08, -6.45, 38.38], [-0.21, -1.77, 38.56], [-2.62, -0.73, 37.87], [-5.24, -9.23, 37.88], [-1.9, -3.75, 37.63], [-5.38, -1.48, 37.28], [-0.22, -6.01, 36.95], [-4.83, -4.57, 36.84], [-2.43, -8.36, 36.63], [0.48, -3.39, 36.54], [0.28, -8.73, 36.27], [-5.13, -7.25, 35.75], [-2.65, -5.91, 35.75], [-3.29, -2.61, 35.69], [-0.82, -1.34, 35.68], [-4.28, -9.85, 35.21], [-3.54, -0.09, 34.86], [-6.47, -5.13, 34.81], [-1.18, -4.04, 34.47], [-5.71, -2.55, 34.43], [-0.51, -7.17, 34.21], [-3.97, -4.78, 33.76], [1.26, -9.39, 33.55], [-3.3, -7.88, 33.52], [-2.84, -1.85, 33.15], [-5.7, -6.82, 33.14], [-0.16, -2.11, 32.83], [-5.56, -0.6, 32.34], [-1.15, -9.31, 32.3], [-1.81, -5.99, 32.25], [0.67, -4.72, 32.21], [-4.73, -3.21, 31.72], [-2.05, -3.48, 31.4], [-4.94, -8.48, 31.43], [0.32, -7.41, 31.05], [-4.24, -5.91, 31.01], [-0.9, -0.55, 30.8], [-2.48, -8.12, 30.31], [-6.83, -2.77, 30.09], [-3.74, -1.29, 30.05], [-1.35, -5.25, 29.69], [-6.09, -0.22, 29.72], [-6.36, -5.48, 29.38], [-4.11, -3.92, 28.94], [-1.62, -2.73, 28.83], [-0.32, -9.33, 28.9], [-5.52, -8.05, 28.84], [-3.33, -6.53, 28.26], [-0.55, -6.89, 27.86], [-5.4, -1.84, 27.71], [-0.12, -0.72, 27.74], [-2.69, -9.27, 27.63], [0.49, -3.82, 27.45], [-2.9, -1.55, 26.87], [-5.67, -6.1, 26.69], [-2.11, -4.71, 26.74], [0.22, -8.85, 26.35], [-4.58, -3.72, 26.28], [-4.83, -8.64, 26.24]], "relaxed_positions_A": [[-3.83, -6.64, 6.97], [-1.92, -5.54, 7.78], [-3.83, -4.43, 8.57], [-1.92, -5.54, 10.11], [-3.84, -4.43, 10.89], [-3.84, -6.65, 11.68], [-3.84, -4.43, 13.25], [-3.84, -6.65, 14.04], [-1.92, -5.54, 14.82], [-3.84, -6.65, 16.39], [-1.92, -5.54, 17.17], [-3.84, -4.43, 17.95], [-1.96, -5.52, 19.5], [-3.86, -4.43, 20.31], [-3.86, -6.63, 21.12], [-3.84, -4.4, 22.72], [-3.88, -6.73, 23.41], [-1.96, -5.36, 24.5], [-5.75, -3.32, 6.97], [-3.84, -2.22, 7.78], [-5.75, -1.11, 8.57], [-3.84, -2.22, 10.11], [-5.76, -1.11, 10.89], [-5.76, -3.32, 11.68], [-5.76, -1.11, 13.25], [-5.76, -3.32, 14.04], [-3.84, -2.22, 14.82], [-5.76, -3.32, 16.39], [-3.84, -2.22, 17.17], [-5.76, -1.11, 17.95], [-3.84, -2.23, 19.53], [-5.71, -1.13, 20.33], [-5.81, -3.43, 21.08], [-5.27, -1.48, 22.67], [-5.86, -3.48, 23.43], [-2.83, -1.5, 24.71], [0.0, -6.64, 6.97], [-5.75, -5.54, 7.78], [0.0, -4.43, 8.57], [-5.76, -5.54, 10.11], [-0.0, -4.43, 10.89], [0.0, -6.65, 11.68], [0.0, -4.43, 13.25], [0.0, -6.65, 14.04], [-5.76, -5.54, 14.82], [0.0, -6.65, 16.39], [-5.76, -5.54, 17.17], [0.0, -4.43, 17.95], [-5.74, -5.55, 19.5], [-0.02, -4.46, 20.27], [-0.03, -6.62, 21.01], [-0.07, -4.52, 22.68], [-0.04, -6.59, 23.52], [-5.75, -5.76, 24.35], [-1.91, -3.32, 6.97], [0.0, -2.22, 7.78], [-1.91, -1.11, 8.57], [0.0, -2.22, 10.11], [-1.92, -1.11, 10.89], [-1.92, -3.32, 11.68], [-1.92, -1.11, 13.25], [-1.92, -3.32, 14.04], [0.0, -2.22, 14.82], [-1.92, -3.32, 16.39], [0.0, -2.22, 17.17], [-1.92, -1.11, 17.95], [0.01, -2.22, 19.51], [-1.9, -1.1, 20.24], [-1.92, -3.33, 21.1], [-1.95, -1.03, 22.48], [-1.9, -3.2, 23.41], [0.05, -2.18, 23.88], [-1.91, -9.97, 6.97], [0.0, -8.86, 7.78], [-1.91, -7.75, 8.57], [0.0, -8.86, 10.11], [-1.92, -7.75, 10.89], [-3.84, -0.0, 11.68], [-1.92, -7.75, 13.25], [-3.84, 0.0, 14.04], [0.0, -8.86, 14.82], [-3.84, 0.0, 16.39], [0.0, -8.86, 17.17], [-1.92, -7.75, 17.95], [0.03, -8.87, 19.51], [-1.93, -7.72, 20.29], [-1.91, -9.89, 21.03], [-1.84, -7.57, 22.68], [-1.9, -9.91, 23.33], [-0.04, -8.83, 24.16], [-5.75, -9.97, 6.97], [-3.84, -8.86, 7.78], [-5.75, -7.75, 8.57], [-3.84, -8.86, 10.11], [-5.76, -7.75, 10.89], [0.0, -0.0, 11.68], [-5.76, -7.75, 13.25], [0.0, 0.0, 14.04], [-3.84, -8.86, 14.82], [0.0, 0.0, 16.39], [-3.84, -8.86, 17.17], [-5.76, -7.75, 17.95], [-3.84, -8.85, 19.51], [-5.76, -7.75, 20.3], [-7.59, -0.05, 21.09], [-5.94, -7.68, 22.59], [-7.71, -0.01, 23.36], [-3.86, -8.96, 23.24], [-6.4, -4.13, 38.87], [-3.98, -3.23, 39.06], [-2.78, -9.34, 39.02], [-0.51, -7.97, 38.74], [-5.73, -6.67, 38.44], [-3.04, -6.46, 38.33], [-0.17, -1.78, 38.51], [-2.58, -0.74, 37.82], [-5.21, -9.23, 37.83], [-1.86, -3.75, 37.57], [-5.34, -1.48, 37.22], [-0.19, -6.02, 36.9], [-4.79, -4.58, 36.79], [-2.39, -8.37, 36.57], [0.52, -3.39, 36.49], [0.32, -8.74, 36.21], [-5.1, -7.26, 35.7], [-2.61, -5.92, 35.7], [-3.25, -2.62, 35.63], [-0.78, -1.35, 35.63], [-4.25, -9.86, 35.16], [-3.5, -0.1, 34.81], [-6.43, -5.13, 34.75], [-1.14, -4.05, 34.41], [-5.67, -2.56, 34.37], [-0.47, -7.18, 34.16], [-3.93, -4.79, 33.7], [1.3, -9.39, 33.49], [-3.26, -7.89, 33.46], [-2.8, -1.86, 33.09], [-5.67, -6.83, 33.08], [-0.12, -2.12, 32.77], [-5.52, -0.61, 32.28], [-1.12, -9.31, 32.25], [-1.78, -5.99, 32.2], [0.71, -4.73, 32.16], [-4.69, -3.22, 31.67], [-2.0, -3.47, 31.32], [-4.89, -8.5, 31.35], [0.35, -7.43, 31.0], [-4.18, -5.91, 30.96], [-0.87, -0.56, 30.75], [-2.43, -8.14, 30.25], [-6.79, -2.77, 30.02], [-3.69, -1.32, 29.98], [-1.32, -5.25, 29.64], [-6.03, -0.22, 29.62], [-6.32, -5.47, 29.36], [-4.07, -3.94, 28.83], [-1.57, -2.74, 28.74], [-0.3, -9.33, 28.83], [-5.51, -8.07, 28.76], [-3.28, -6.54, 28.25], [-0.45, -6.87, 27.82], [-5.31, -1.83, 27.57], [-0.05, -0.77, 27.68], [-2.67, -9.2, 27.52], [0.57, -3.86, 27.41], [-2.78, -1.41, 26.82], [-5.59, -6.09, 26.65], [-2.07, -4.89, 26.62], [0.22, -8.88, 26.25], [-4.43, -3.72, 26.15], [-4.85, -8.7, 26.13]], "largest_force_eV_per_A": 0.066}, "notes_on_the_results": {"warnings": ["The joined cell has rearranged, moving an atom of F in CaF₂ by 1.3 Å, and another search could end elsewhere."]}, "run_times": ["structure search with the learned potential PET-MAD and D3 (172 atoms): 433 s on 16 vCPUs (AMD EPYC).", "r²SCAN+rVV10 potentials and edges of a bulk crystal in our DFT code (3 atoms): 9 s on 16 vCPUs (Intel Xeon).", "HSE06 band edges of a bulk crystal in our DFT code (3 atoms): 5 s on 16 vCPUs (Intel Xeon).", "r²SCAN+rVV10 relaxation of a slab in our DFT code, 7 runs (64 to 172 atoms): 87 to 1,188 s each on 16 vCPUs (AMD EPYC).", "r²SCAN+rVV10 single point of a slab in our DFT code, 3 runs (172 atoms): 178 to 218 s each on 60 vCPUs (AMD EPYC, Intel Xeon).", "r²SCAN+rVV10 single point of a slab in our DFT code, 4 runs (64 to 108 atoms): 64 to 362 s each on 16 vCPUs (AMD EPYC, Intel Xeon)."]}